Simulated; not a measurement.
{"reaction": "RhCl3 + CH3CH(CH3)OH → Rh(CH3CH(CH3)O)Cl2 + HCl", "what": "Protolysis in the gas: the CH3CH(CH3)O of CH3CH(CH3)OH takes the place of Cl on Rh, and that leaves with its H.", "abbreviations": {"CH3CH(CH3)O": "isopropoxide"}, "about": "One reaction of two uncharged molecules in the gas. The first is a precursor for atomic layer or chemical vapour deposition, a fragment of one or the product of its earlier exchanges, and the other a co-reactant, etchant, by-product or radical that it may meet. Such reactions run where doses overlap, and are only analogues of those on a surface. The reaction was listed by rule, so the same pair may react faster in another way, and its molecules may never have been made. Each is taken as a monomer, though some, such as BH3 and many of Al's, dimerise. Formulas show which atoms are joined, and no multiple bonds.", "method": {"program": "PySCF 2.15.1, in Gaussian basis sets with density fitting. Elements beyond Kr have scalar-relativistic core potentials, and lighter ones no relativity.", "search": "The learned potential OrbMol-v2 searched each molecule's shapes, conformers and spins. It sought the path from random guesses with the bonds half made, and by drawing the free molecules together, and followed each saddle down on both sides. Isomers of one complex are taken to interconvert freely.", "structures": "The lowest few forms of each molecule and the lowest path's saddles were relaxed in ωB97X-D3(BJ), in def2-TZVP with def2-SVP on C and H. So were that path's intermediates, and the reactants' complex and the deepest one where the potential binds them by over 34 kJ/mol, in one whole spin. That functional also gave the harmonic vibrations (by finite differences), the dipoles, the Mayer bond orders and the Hirshfeld charges, whose free atoms are spherical, spin-restricted Hartree–Fock ones.", "energies": "Single points on those structures in def2-TZVPD, with no counterpoise correction. ωB97M-V is the main method, and each molecule has the spin that is lowest in it. Open shells are unrestricted, and so is a singlet saddle, pair's complex or molecule with a partly filled d shell, where ωB97X-D3(BJ) finds that lower. Those states were tested for stability only in that functional, from which the others start. The d⁰ molecules of Cr, Ru and Os were tested too, unless a doubt says otherwise, but are taken as open shells only where all four functionals prefer that by 8 kJ/mol or more, since exact exchange favours it. Other singlet molecules are restricted and untested. r²SCAN has no exact exchange, and usually puts barriers too low. Spin–orbit coupling is left out, but for the levels of free O, OH and halogen atoms, which are from separate first-order PBE0 runs in our DFT code.", "CCSD(T)": "On restricted Hartree–Fock orbitals with a frozen core, in def2-TZVPP, plus MP2's change on going to def2-QZVPP. It isn't extrapolated to a complete basis. Transition metals' outer s and p shells, and the d shells of Ga to Br and In to I, are correlated in these valence bases with no counterpoise correction, which overbinds their saddles and complexes (by up to 26 kJ/mol, or 39%, in a few tests in MP2).", "thermal_terms": "Ideal gases at 1 bar, of rigid rotors with unscaled harmonic vibrations, each in one conformer. The entropy of modes under about 100 cm⁻¹ is damped by Grimme's formula. All the methods share these terms.", "rates": "Transition-state theory from the free reactants over each saddle, with Eckart's tunnelling. That is in series with their meeting, as hard spheres 5 Å across, and with the products' parting, by detailed balance with such a meeting (or for a single product, with its falling apart at kT/h). They're forward rates, in the limit of high pressure, with any complex in a steady state. An error of 10 kJ/mol changes one eightfold at 300 °C. The shared entropies' error can be tenfold too, and isn't in the spread."}, "known_errors": ["Against measurements on small molecules, ωB97M-V missed three of our five marks. Its reaction enthalpies are off by 7 kJ/mol on average (8%) in 27 cases with no transition metal, which passed, and by 20 (24%) in 14 with one, which missed. Its 16 rates of abstraction are off threefold on average, which passed. Its 12 other rates are off twentyfold, and their changes between like cases by 106%, which missed. The worst are its only two of transition metals: Ti(NMe2)4 with NH3 is ten million times too slow, for no known reason, and Fe(CO)4 with H2, which changes spin, 20,000 times too fast. Its 20 activation energies are off by 7 kJ/mol (42%), which missed. In that order CCSD(T), which lacks that Ti case, is off by 6%, 16%, elevenfold, eightfold and 21%. Four more cases have no calculated rate. Nearly all the rates are of silanes and germanes, and none is of Mo, W, Ru, Rh or Ir, nor of an exchange between centres, a silylation, an addition to an oxo or a transfer of O.", "In 47 random cases with a rate, most of them small, a separate search from other random starts gave one over ten times higher in 1 (2%), by 300,000 times, and over ten times lower in 2.", "DFT refines only the potential's lowest saddle for a stage, unless that fails. "], "molecules": {"RhCl3": {"spin": "singlet", "other_spins_over_it_kJ_mol": {"triplet": {"ωB97M-V": 8.6, "PW6B95-D3(BJ)": -3.1, "PBE0-D3(BJ)": -10.5, "r²SCAN-D4": -22.6}, "quintet": {"ωB97M-V": 30.4, "PW6B95-D3(BJ)": 22.2, "PBE0-D3(BJ)": 11.1, "r²SCAN-D4": -10.9}}, "reacting_bonds": ["Rh–Cl 2.16 Å, order 1.09"], "charges_e": ["Rh +0.47"], "dipole_D": 2.44, "symmetry_number": 3}, "CH3CH(CH3)OH": {"spin": "singlet", "reacting_bonds": ["H–O 0.96 Å, order 0.98"], "dipole_D": 1.7, "symmetry_number": 1}, "Rh(CH3CH(CH3)O)Cl2": {"spin": "singlet", "other_spins_over_it_kJ_mol": {"triplet": {"ωB97M-V": 14.3, "PW6B95-D3(BJ)": 10.0, "PBE0-D3(BJ)": 5.7, "r²SCAN-D4": 3.0}}, "reacting_bonds": ["Rh–O 1.78 Å, order 1.03"], "charges_e": ["Rh +0.47"], "dipole_D": 3.6, "symmetry_number": 1}, "HCl": {"spin": "singlet", "reacting_bonds": ["H–Cl 1.28 Å, order 0.99"], "dipole_D": 1.26, "symmetry_number": 1}}, "reaction_enthalpy_at_298_K_kJ_mol": {"ωB97M-V": 8.5, "PW6B95-D3(BJ)": 6.5, "PBE0-D3(BJ)": 4.3, "r²SCAN-D4": -10.6, "CCSD(T)": -7.2, "range": "19.1 kJ/mol, of values near zero", "signs": "differ"}, "of_which_zero_point_kJ_mol": -9.7, "reaction_entropy_at_298_K_J_mol_K": -35.2, "ωB97M-V_reaction_free_energy_at_1_bar_kJ_mol": {"100 °C": 22.0, "200 °C": 25.9, "300 °C": 29.7, "400 °C": 33.6}, "paths": [{"whole_spin": "singlet", "tries": 72, "path": "The lowest found. A lower one may exist.", "stages": [{"no_barrier": "On the potential the free products can fall together into the reactants' complex with no barrier. ωB97X-D3(BJ) single points at 20 places on that approach, from +6 to -105 kJ/mol over those molecules in their lowest spins, show none over 4 kJ/mol, though one between two of them wouldn't show, and that functional and basis tend to bind more than ωB97M-V does."}], "lowest_complexes_found": [{"what": "the reactants' complex", "enthalpy_over_the_free_reactants_at_298_K_kJ_mol": {"ωB97M-V": -117.9, "PW6B95-D3(BJ)": -108.2, "PBE0-D3(BJ)": -109.0, "r²SCAN-D4": -111.0, "range": "9.7 kJ/mol, 9% of their mean size", "signs": "agree"}, "entropy_at_298_K_J_mol_K": -173.6, "parting": ["Rh–Cl 2.20 Å, order 1.01", "H–O 0.97 Å, order 0.92"], "forming": ["Rh–O 2.12 Å, order 0.32", "H–Cl 2.53 Å, order 0.04"], "charge_on_the_first_reactants_atoms_e": -0.21}]}], "rates": {"no_saddle": "The methods enter only by the reaction's free energy, so their agreement says nothing of the rate's error.", "°C": [100, 200, 300, 400], "log10_rate_constant_cm3_per_molecule_and_s": {"ωB97M-V": [-12.5, -12.2, -12.0, -11.9], "PW6B95-D3(BJ)": [-12.2, -12.0, -11.9, -11.7], "PBE0-D3(BJ)": [-11.9, -11.8, -11.6, -11.6], "r²SCAN-D4": [-10.0, -10.2, -10.3, -10.4], "CCSD(T)": [-10.3, -10.5, -10.6, -10.7], "range": [2.5, 2.0, 1.7, 1.5]}, "ωB97M-V_log10_chance_per_collision": [-3.0, -2.8, -2.6, -2.5], "ωB97M-V_limited_at_300_°C_by": "the products' parting, so this is only a ceiling, and the need to line up can make the real rate far lower"}, "doubts": ["Some of these results are doubtful; see the notes after them."], "notes_on_the_results": {"doubts": ["RhCl3 is lower as a triplet in PW6B95-D3(BJ) (3 kJ/mol) and PBE0-D3(BJ) (10 kJ/mol) and r²SCAN-D4 (23 kJ/mol), but every method's values are for the singlet.", "RhCl3 is lower as a quintet in r²SCAN-D4 (11 kJ/mol), but every method's values are for the singlet."]}, "run_times": ["search over shapes, conformers and spins, with the learned potential OrbMol-v2, 4 runs (2 to 14 atoms): 10 to 162 s each on 4 vCPUs (AMD EPYC).", "ωB97X-D3(BJ) relaxations and vibrations, and single points in four functionals, in PySCF, 2 runs (4 to 14 atoms): 2,170 to 3,042 s each on 16 vCPUs (AMD EPYC).", "ωB97X-D3(BJ) relaxations and vibrations, and single points in four functionals, in PySCF, 2 runs (2 to 12 atoms): 8 to 201 s each on 4 vCPUs (AMD EPYC).", "search for a reaction's path, with the learned potential OrbMol-v2 (16 atoms): 378 s on 16 vCPUs (AMD EPYC).", "ωB97X-D3(BJ) single points along a path, in PySCF (16 atoms): 1,321 s on 8 vCPUs (AMD EPYC).", "ωB97X-D3(BJ) relaxation of a complex, its vibrations, and single points in four functionals, in PySCF (16 atoms): 1,779 s on 8 vCPUs (AMD EPYC).", "CCSD(T) in a triple-zeta basis, and MP2 in that and a quadruple-zeta one, in PySCF, 2 runs (4 to 12 atoms): 253 to 411 s each on 8 vCPUs (AMD EPYC, Intel Xeon).", "CCSD(T) in a triple-zeta basis, and MP2 in that and a quadruple-zeta one, in PySCF (14 atoms): 4,042 s on 16 vCPUs (Intel Xeon).", "CCSD(T) in a triple-zeta basis, and MP2 in that and a quadruple-zeta one, in PySCF (2 atoms): 4 s on 4 vCPUs (AMD EPYC)."]}